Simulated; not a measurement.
{"formula": "Sr2PtScO6", "space_group": "C2/m", "property": "magnetic ground state among collinear orders", "method": {"name": "r²SCAN", "program": "dft", "known_error": "On oxides and halides that come out as metals without a U in our tests, it told rightly whether a magnet has a net moment or is an antiferromagnet in 25 of 44, and gave moments to 32 of 38 that have no magnetic order. Its competing phases and elements may have used one too. Put on one zero, their energies agreed within 0.13 meV per atom in nine of ten, but about one magnetic run in fifty ended in another state."}, "notes": ["The moments are spins alone, and a site's is that within a sphere whose radius is about 0.4 of its atom's shortest bond.", "A label such as O1 counts that element's sites, in the structure's order.", "The values with spin–orbit coupling rest on a further run, with no atom moved and the spins started along c. All the others leave it out.", "Without a U, r²SCAN can turn an insulating oxide or halide with moments into a metal.", "The magnetic orders were compared without spin–orbit coupling, which is strong on Pt, and can change which is lowest.", "r²SCAN can give a metal moments that are too large, or that the real one lacks, and can choose the wrong order."], "caution": "Some of these results are doubtful; see the notes after them.", "values": {"magnetic_order": "ferromagnetic", "kind_of_order_is_decided_in_this_method": true, "net_moment_μB_per_formula_unit": 1.0, "magnetisation_T": 0.091, "site_moments_μB": {"Pt": 0.33, "O1": 0.1, "O2": 0.09}, "spin_polarisation_at_fermi_level_percent": -80, "with_spin_orbit": {"sizes_of_spin_moments_μB": {"Pt": 0.06}, "net_spin_moment_μB_per_formula_unit": 0.18}, "without_it_on_the_same_k_points": {"sizes_of_spin_moments_μB": {"Pt": 0.33}, "net_spin_moment_μB_per_formula_unit": 1.0}, "list_of_orders": [{"order": "parallel spins", "energy_meV_per_magnetic_atom": 0}, {"order": "spins opposed in 1/5 of the Pt–Pt pairs at 5.64 Å", "energy_meV_per_magnetic_atom": 9.6}, {"order": "spins opposed in 2/5 of the Pt–Pt pairs at 5.64 Å (0.2 μB on Pt)", "energy_meV_per_magnetic_atom": 16.0}, {"order": "no moments", "energy_meV_per_magnetic_atom": 23}]}, "structure": {"cell": {"a": 9.77, "b": 5.634, "c": 5.691, "beta": 125.46}, "sites": [["Sr", "4i", 0.2508, 0, 0.7542], ["Pt", "2a", 0, 0, 0], ["Sc", "2d", 0, 0.5, 0.5], ["O", "4i", 0.2439, 0, 0.2995], ["O", "8j", 0.0294, 0.2448, 0.7857]], "relaxed_in": "r²SCAN", "starting_structure": "a guess, made by putting other elements into another crystal's structure, and relaxing or resizing it with learned potentials"}, "ground_state": {"method": "r²SCAN", "program": "dft", "energy_above_hull_meV_per_atom": 0}, "notes_on_the_results": {"notes": ["By their coarse meshes of k-points, the list's energies can be several meV off.", "The polarisation is averaged over about 0.1 eV, and is negative since it favours the minority spin.", "Learned potentials relaxed some other structures of this formula and put them higher, and DFT didn't calculate them, so one may still be lower.", "This is the lowest state found from eight collinear starts. The list's distances and energies, per Pt, are from rougher runs with fewer k-points, on the structure relaxed from parallel spins. With the full k-points, and relaxed only where that promised a gain, the best other state of short period lies 16.2 meV per Pt higher. An order that turns over less often, as with two layers up and two down, lies closer to parallel spins, at +9.3 meV per Pt with the full k-points, but isn't counted as the best other state.", "The majority spin has a gap of 2.61 eV, with the Fermi level within 0.05 eV of its lower edge."]}}